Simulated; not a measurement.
{"series": "Substitutional Zn at the 1/2⟨110⟩ edge dislocation in fcc elements", "what_changes": "the host", "about": "These values are gathered from the members' own records, and the series may have further members that aren't given here. A pair of members is compared in the methods that have both. The methods disagree on it if two put it in opposite orders, each by more than any stated margin, and it's otherwise too close to tell if one is within that margin. Signs are counted likewise. A percentage is null where the mean size is within the margin. Agreement between methods doesn't show that they're right.", "quantities": [{"quantity": "the binding energy at the best place found, in eV (positive for attraction)", "methods_and_checks": ["Plane-wave PAW DFT, on periodic arrays of dislocations 1 to 4 nm apart. PBEsol relaxed the structures, or RPBE those of Fe, Co and Ni, and the other methods are single points. This kind of calculation narrowly missed its check against measurements. r²SCAN gave 9 of 13 bindings within a factor of 1.5 (median error 18%), while H in Al, N in Fe, O in Ta and Ag in Al were 36 to 70% too weak. Differences between like cases had 13 of 16 signs right, but a median error of 53%, where 50% was allowed. That covers only the hosts Al, Fe, Ni, Cu, Ag, Ta and W."], "members": [{"member": "Al", "PBEsol": 0.09, "r²SCAN": 0.1, "RPBE": 0.06}, {"member": "Ni"}, {"member": "Cu", "PBEsol": 0.09, "r²SCAN": 0.09, "RPBE": 0.08}, {"member": "Rh"}, {"member": "Pd", "PBEsol": 0.09, "RPBE": 0.06}, {"member": "Ag", "PBEsol": 0.13, "r²SCAN": 0.14, "RPBE": 0.12}, {"member": "Ir", "r²SCAN": 0.6}, {"member": "Pt", "PBEsol": 0.04, "r²SCAN": 0.02, "RPBE": 0.06}, {"member": "Au", "PBEsol": 0.13, "r²SCAN": 0.14, "RPBE": 0.11}]}]}